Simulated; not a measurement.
{"formula": "Sr6Al7O16F", "space_group": "I-42d", "property": "surface energy and band edges", "of": {"face": "(1 0 0)", "terminations": ["SrO2, with 2 O at 0.45 Å beneath it as cut", "Al, with Sr at 0.17 Å beneath it as cut"]}, "method": {"name": "r²SCAN on a slab", "program": "dft"}, "notes": ["The cut breaks 8.0 Sr–O (2.47 to 2.61 Å) and 4.0 Al–O (1.76 to 1.79 Å) bonds per nm², for the two new faces together.", "The slab's two sides differ, so its energy and stress are their means, and any pair of numbers is in the order of the terminations.", "The slab is bare and stoichiometric. A learned potential (PET-OMat) chose its cut.", "The remaining notes are on the crystal's structure and ground state.", "The gap in r²SCAN is typically 20 to 30% too narrow, by our tests."], "caution": "Some of these results are doubtful; see the notes after them.", "structure": {"cell": {"a": 12.376, "c": 12.187}, "sites": [["Sr", "8c", 0, 0, 0.2993], ["Sr", "8d", 0.1057, 0.25, 0.125], ["Sr", "8d", 0.6403, 0.25, 0.125], ["Al", "4a", 0, 0, 0], ["Al", "8d", 0.3731, 0.25, 0.125], ["Al", "16e", 0.0163, 0.7301, 0.392], ["O", "16e", 0.0378, 0.2021, 0.7262], ["O", "16e", 0.048, 0.6021, 0.3373], ["O", "16e", 0.0669, 0.1907, 0.3119], ["O", "16e", 0.1474, 0.7153, 0.8309], ["F", "4b", 0, 0, 0.5]], "relaxed_in": "r²SCAN", "starting_structure": "a guess, made by putting other elements into another crystal's structure, and relaxing or resizing it with learned potentials", "slab": {"atoms": 180, "thickness_A": 18.6, "surface_cell": {"a": 12.19, "b": 12.38, "gamma": 90.0}}}, "values": {"mean_surface_energy_J_per_m2": null, "ionisation_energy_eV": null, "electron_affinity_eV": null}, "ground_state": {"method": "r²SCAN", "program": "dft", "energy_above_hull_meV_per_atom": 1, "magnetic_order": "none"}, "notes_on_the_results": {"notes": ["As cut, the slab has an electric field inside, from a polar cut or from charge that passes between its sides, and it wasn't relaxed. Another termination of this face needn't have one. Such a field tilts a slab's levels, and makes its energy depend on its thickness. So its figures are unreliable, and none is given as a value."], "on_the_method": {"known_error": "None applies, since it gives no value."}}, "run_times": {"this_property": ["The learned potential PET-OMat, first guess at the structure, which DFT may not use (60 atoms): 20 s on 4 vCPUs (AMD EPYC).", "The learned potential PET-OMat, screening and relaxations of candidate slabs, 6 runs: from 2.7 min (at most 128 atoms, 1 face) to 12 min (at most 200 atoms, 6 faces) on 16 vCPUs, summing to 45 min.", "r²SCAN single point, 21 runs: from 31 s (120 atoms, 4 k-points, cell with vacuum) to 28 min (180 atoms, 36 k-points, cell with vacuum) on 16 vCPUs, summing to 1.9 h.", "r²SCAN single point, 5 runs (60 atoms): from 70 s (16 k-points) to 2.2 min (14 k-points) on 4 vCPUs (Intel Xeon), summing to 7.7 min.", "r²SCAN single point (300 atoms, 15 k-points, cell with vacuum): 17 min on 32 vCPUs (Intel Xeon).", "r²SCAN relaxation in a fixed cell, 5 runs (cell with vacuum): from 75 s to 3.4 min (both of those: 120 atoms, 4 k-points, 8 steps) on 16 vCPUs, summing to 11 min.", "r²SCAN single point with band energies, 2 runs (180 atoms, bands at 14 k-points, cell with vacuum): 3.5 min (4 k-points) and 14 min (25 k-points) on 16 vCPUs.", "r²SCAN single point with band energies (60 atoms, 2×2×2 k-mesh, bands at 1 k-point): 32 s on 4 vCPUs (Intel Xeon).", "HSE06 single point (60 atoms, 2×2×2 k-mesh): 25 s on 32 vCPUs (Intel Xeon).", "HSE06 single point, 2 runs (120 atoms, 4 k-points, cell with vacuum): 4.3 to 7.2 min each on 16 vCPUs.", "Together these used 63 vCPU-hours.", "These runs were for 7 cuts of its faces together."]}}